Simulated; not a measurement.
{"formula": "Y2O2(CO3)", "space_group": "C2/c", "property": "effective masses", "method": {"name": "r²SCAN without spin–orbit coupling or phonons, as the bare bands' conductivity masses, averaged over each edge's carriers at 300 K", "program": "The DFT code and BoltzTraP2 26.3.1", "known_error": "We have no test on bands as narrow as its holes', whose masses depend strongly on the functional, and whose real carriers often hop as small polarons, while in our tests the electrons' masses of 12 semiconductors were 8% off HSE06's."}, "notes": ["A carrier's mass is the harmonic mean over directions.", "The distance to the next band is the least at one k-point, among the states within 0.1 eV of the edge.", "Coordinates of k are in the reciprocal axes of the conventional cell.", "The remaining notes are on the crystal's structure and ground state.", "The gap in r²SCAN is typically 20 to 30% too narrow, by our tests."], "structure": {"cell": {"a": 11.554, "b": 6.675, "c": 15.57, "beta": 104.47}, "sites": [["Y", "8f", 0.0525, 0.0901, 0.4078], ["Y", "8f", 0.113, 0.4192, 0.5969], ["Y", "8f", 0.2147, 0.4215, 0.9087], ["C", "4e", 0, 0.7943, 0.25], ["C", "8f", 0.1882, 0.2279, 0.2498], ["O", "4e", 0, 0.9847, 0.25], ["O", "8f", 0.0241, 0.2988, 0.8245], ["O", "8f", 0.0685, 0.4138, 0.4509], ["O", "8f", 0.104, 0.078, 0.5617], ["O", "8f", 0.1131, 0.2797, 0.178], ["O", "8f", 0.1726, 0.2687, 0.3268], ["O", "8f", 0.218, 0.3674, 0.7544], ["O", "8f", 0.2281, 0.0864, 0.9377]], "relaxed_in": "r²SCAN", "starting_structure": "a guess, made by putting other elements into another crystal's structure, and relaxing or resizing it with learned potentials"}, "values": {"electron_mass_mₑ": 1.2, "electron_masses_by_direction_mₑ": {"along a": 0.87, "along b": 0.9, "normal to the ab plane": 3.9}, "electron_density_of_states_mass_mₑ": 1.9, "effective_density_of_conduction_states_at_300_K_per_cm3": 6.6e+19, "conduction_bottom_at": "near k = (0, 0, 0.33)", "distance_to_the_next_conduction_band_eV": 0.0, "hole_mass_mₑ": 4.3, "hole_masses_by_direction_mₑ": {"at 19° from a": 3.6, "along b": 4.5, "at 19° from the normal to the ab plane": 5.0}, "hole_density_of_states_mass_mₑ": 5.2, "effective_density_of_valence_states_at_300_K_per_cm3": 3e+20, "valence_top_at": "near k = (0, 0, 0.33)", "distance_to_the_next_valence_band_eV": 0.0}, "ground_state": {"method": "r²SCAN", "program": "dft", "energy_above_hull_meV_per_atom": 0, "magnetic_order": "none"}, "run_times": {"this_property": ["r²SCAN single point with band energies, 6 runs (48 atoms, 24 k-points): from 14 s (bands at 1 k-point) to 2.9 min (bands at 320 k-points) on 16 vCPUs, summing to 9.3 min.", "BoltzTraP2, band interpolation and Boltzmann transport (48 atoms, 16 bands, 456 irreducible k-points): 5 s on 4 vCPUs (Intel Xeon).", "Together these used 2.5 vCPU-hours."]}}